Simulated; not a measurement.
{"material": "Im-3 CoSb₃(110) on Fm-3m LaAs(100)", "family": "junctions of semiconductors and insulators", "design": {"substrate": "LaAs", "film": "CoSb3", "fit": 1}, "method": "Our DFT code. r²SCAN+rVV10 with PAW at 480 eV and a dipole correction, on two stoichiometric slabs that meet at one interface, in vacuum. A metal's slab is about 12 Å thick, and another's about 18 to 22 Å, or less in the densest crystals. The learned potential PET-MAD, with D3, thins the strained film, relaxes each slab's far face, and searches the placings of a few stored endings. It moves a magnetic metal, and some other magnets, only as a whole, and those thin as a usual metal does. For up to three pairs of endings, DFT then relaxes up to 6 Å on each side of the interface, with the rest of the film rigid, and the same atoms of each slab alone. The values are those of the pair with the highest work of separation less the cost of its two cuts, which is the potential's less what the bare slabs gain in DFT. Band edges are the unstrained bulk crystals' in HSE06, plus spin–orbit shifts from r²SCAN in VASP where an element is as heavy as Cu (in a magnet, only with Se, Br, Te or I). They are lined up by the atoms' potentials in each slab's middle, and followed to the interface along any field there. Where a metal's carriers enter r²SCAN's own bands, they are read just behind the relaxed atoms. The crystals were relaxed once beforehand in VASP's r²SCAN+rVV10, and PET-MAD ranked their faces.", "check_against_measurements": {"summary": "The valence offsets were compared with published measurements on 103 pairs, whatever face was measured, and the conduction offsets on 40, many of them derived from measured gaps. They were 0.91 and 0.93 eV off (root mean square). Half of the valence offsets were within 0.38 eV, but 19 missed by over 1 eV, and the worst by 3.9 eV. Sorted afterwards, those with a face that is said to be made neutral by a partly filled plane, or with a warning of a field, did no better than predicting no change, and those with a gap of over 6 eV were about 1.2 eV off. The work and the dipole are unchecked. About a fifth of the library was added after this comparison: most of its magnets, ordered alloys and semimetals, every crystal of over 24 atoms, and those with Pr, Nd or a noble gas.", "properties": {"valence offset": {"bar": "missed, with a mean error in a change of 0.92 eV, against a bar of 0.35 and 1.76 for predicting no change", "least_change_taken_as_resolved": "0.95 eV"}, "conduction offset": {"bar": "missed, with a mean error in a change of 0.70 eV, against a bar of 0.35 and 1.42 for predicting no change", "least_change_taken_as_resolved": "0.95 eV"}}}, "known_limit": "Our DFT code often warns that a k-mesh, which is shifted off Γ, lacks the crystal's symmetry. For 107 bulk crystals with that warning, the HSE06 gaps were within 0.1 eV of VASP's. Its effect on the slabs is untested.", "no_result": "LaAs has no gap in HSE06 with spin–orbit coupling.", "run_times": ["r²SCAN+rVV10 potentials and edges of a bulk crystal in our DFT code, 2 runs (2 to 16 atoms): 5 to 6 s each on 16 vCPUs (AMD EPYC).", "HSE06 band edges of a bulk crystal in our DFT code, 2 runs (2 to 16 atoms): 5 to 13 s each on 16 vCPUs (AMD EPYC).", "structure search with the learned potential PET-MAD and D3 (224 atoms): 332 s on 16 vCPUs (AMD EPYC)."]}